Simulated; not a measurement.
{"formula": "FrAs2", "space_group": "C2/m", "property": "Bader charges", "method": {"name": "r²SCAN+rVV10, with Bader's analysis of the density", "program": "our DFT code", "known_error": "In our tests on over 100 crystals, our DFT code's and VASP's mean charges of an element differed by 0.01 e in the median, and by about 0.3 e at most, in perchlorates, where our DFT code's match a calculation with all the electrons."}, "notes": ["Sites are numbered by element in the order of the structure's list, and are given only where an element's atoms differ by 0.05 e or more.", "A Bader charge is not an oxidation state: in a salt it's usually smaller, and in an alloy it also counts how the atoms share the space.", "Our own script averages the atoms' charges, and gives any maximum of the density on a bond between two like atoms of a non-metal or metalloid to those atoms.", "The values leave out spin–orbit coupling.", "The remaining notes are on the crystal's structure and ground state.", "Nearly all the compounds of Fr from which the hull is built are copies of like elements' compounds, so a missing competing phase is likelier than usual."], "caution": "The crystal's structure or ground state is in some doubt; see the notes after the results.", "values": {"mean_charges_e": {"Fr": 0.73, "As": -0.37}, "charges_of_unlike_sites_e": {"As1": -0.17, "As2": -0.57}, "mean_basin_volumes_Å3": {"Fr": 41.6, "As": 31.1}}, "structure": {"cell": {"a": 14.16, "b": 3.746, "c": 8.238, "beta": 108.1}, "sites": [["Fr", "4i", 0.1657, 0, 0.2023], ["As", "4i", 0.0834, 0, 0.6076], ["As", "4i", 0.4373, 0, 0.2112]], "relaxed_in": "r²SCAN+rVV10", "starting_structure": "a guess, made by putting other elements into another crystal's structure, with its cell estimated from like compounds, by learned potentials and a fit to DFT's volumes"}, "ground_state": {"method": "r²SCAN+rVV10", "program": "our DFT code", "energy_above_hull_meV_per_atom": 37, "magnetic_order": "none"}, "notes_on_the_results": {"notes": ["The remaining notes are on the crystal's structure and ground state.", "At its size, the gap in r²SCAN+rVV10 is typically 20 to 40% too narrow, by our tests, and can be under half the real one."]}, "run_times": {"this_property": ["Our DFT code, r²SCAN+rVV10 single point with Bader charges (6 atoms, 200 k-points): 81 s on 4 vCPUs (Intel Xeon)."]}}